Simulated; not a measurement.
{"material": "Cmcm Y₃Ge₄(001) on P-3m1 MgAl₂C₂(10-11)", "family": "metals on semiconductors and insulators", "design": {"substrate": "MgAl2C2", "film": "Y3Ge4", "fit": 1}, "method": "One abrupt interface between two stoichiometric slabs in vacuum, at 0 K, with the film strained to the substrate. Indices are on the axes of each space group's standard setting. Each crystal was relaxed beforehand in r²SCAN+rVV10 in VASP. The learned potential PET-MAD ranked its faces and endings, and with D3 chose the arrangement, and but for magnetic metals and some other magnets set the film's thinning and inner displacements and each slab's far face, which DFT holds as they are. r²SCAN+rVV10 in our DFT code (PAW, 480 eV, dipole correction) relaxed up to 6 Å on each side of the interface, and the same atoms of each slab alone, for up to three pairs of endings. The values are those of the pair with the highest work of separation less the cost of its two cuts, which is the potential's less what the bare slabs gain in DFT. Band edges are those of the unstrained bulk crystals in HSE06, plus any spin–orbit shift from r²SCAN in VASP, lined up by the atoms' potentials in each slab's middle, and followed to the interface along any field there.", "check_against_measurements": {"summary": "The barriers were compared with published measurements on 249 pairs, whatever face was measured and with a pair's two barriers related by its measured gap, and were 0.45 eV off for electrons and 0.53 for holes (root mean square), with the largest misses on wide gaps. Their differences between two substrates under one metal beat predicting none, though for electrons only narrowly without the gaps of over 5 eV, but those between two metals on one substrate didn't: they were 0.44 eV off against 0.38, though 70% of those measured at 0.2 eV or more had the right sign. The works were compared with those of 62 pairs, mostly from liquid drops on ceramics or glass and then raised by 28% (the median by which the solid metals' calculated surface energies exceed their liquids' measured surface tensions), and were 0.76 J/m² too high on average, most of all on nitrides, SiC and diamond, and their differences were worse than predicting none (1.04 against 0.54 J/m²). The dipole is unchecked. Where two metals' barriers were calculated to differ by 0.65 eV or more, the measured difference was typically a third of that, so a ranking of metals is the calculation's, and may not hold in real contacts. The 25 electron barriers that were calculated at 0.6 eV or less, with 1.5 eV or more for holes, were 0.5 eV too low on average. About a fifth of the library was added after this comparison: most of its magnets, ordered alloys and semimetals, every crystal of over 24 atoms, and those with Pr, Nd or a noble gas. Eleven electron barriers with those metals, seven of them Cr's, were then 0.77 eV off, or 0.43 without Cr on BN, which was 2.2 eV too low. Three more were stopped unfinished.", "properties": {"electron barrier": {"bar": "missed, with an error in a change of substrate of 0.63 eV, against a bar of 0.40 and 1.31 for predicting no change", "least_change_taken_as_resolved": "0.65 eV"}, "hole barrier": {"bar": "missed, with an error in a change of substrate of 0.80 eV, against a bar of 0.40 and 1.71 for predicting no change", "least_change_taken_as_resolved": "0.8 eV"}}, "failed": {"a barrier's change between two metals on one substrate": "an error of 0.44 eV, against a bar of 0.40 and 0.38 for predicting no change", "work of separation": "an error in a change of 1.04 J/m², against a bar of 0.45 and 0.54 for predicting no change"}}, "known_limit": "Against measurements of liquid metals on crystals with a gap, this method's works of separation did worse than predicting no change. They are those of ideal, clean faces, and can be many times the measured ones, above all on diamond, SiC and nitrides.", "warnings": ["Nothing tests how far the two crystals would react in time, or whether this interface could be grown. Other faces, endings or oxygen contents can give very different values."], "substrate": {"formula": "MgAl2C2", "space_group": "P-3m1", "lattice_lengths_A": [3.366, 3.366, 5.76], "face": "(10-11)", "cells_in_the_ending": 1, "outer_planes_before_relaxing": "Al, MgC at 0.7 Å, C at 1.0 Å, Al at 1.6 Å", "on_the_relaxed_bare_face": "each element's outermost atom lies at a depth of 0.0 Å for Al, 0.4 Å for C and 0.6 Å for Mg", "hse06_gap_eV": 2.53, "r2scan_rvv10_gap_without_spin_orbit_coupling_eV": 2.13, "spin_orbit_coupling_included": false, "bare_ionisation_energy_eV": 4.1, "bare_electron_affinity_eV": 1.58}, "film": {"formula": "Y3Ge4", "space_group": "Cmcm", "lattice_lengths_A": [4.066, 10.633, 14.208], "face": "(001)", "cells_in_the_ending": 1, "outer_planes_before_relaxing": "YGe, YGe at 2.2 Å", "on_the_relaxed_bare_face": "each element's outermost atom lies at a depth of 0.0 Å for Ge and 0.0 Å for Y", "note": "The lattice lengths are the unstrained crystal's, and the bare levels the strained film's.", "bare_work_function_eV": 2.99}, "fit": "4 cells of Y₃Ge₄(001) on 4 of MgAl₂C₂(10-11), with [100] along [01-1-1], in 86.9 Å² and 196 atoms; the film is strained by +1.0% and −0.4% in the plane and +0.1% along its normal", "values": {"electron_barrier_eV": 1.47, "hole_barrier_eV": 1.06, "work_of_separation_J_per_m2": 1.19, "shortest_distance_across_A": 2.55, "interface_dipole_eV": -0.05}, "standard_errors": {}, "definitions": {"electron_barrier_eV": "The substrate's conduction edge less the Fermi level.", "hole_barrier_eV": "The Fermi level less the substrate's valence edge.", "work_of_separation_J_per_m2": "The energy to part the interface into two relaxed slabs, with the film still strained.", "shortest_distance_across_A": "The shortest distance between an atom of the substrate and one of the film.", "interface_dipole_eV": "How far joining raises the film's levels against the substrate's, from where a common vacuum level puts them."}, "search": ["the learned potential PET-MAD, with D3's dispersion, relaxed 48 placings of 3 pairs of endings, and has a work of separation of 1.36 J/m² for this one", "MgAl₂C₂ ends, before relaxing and in one cell of its face, in Al, MgC at 0.7 Å, C at 1.0 Å, Al at 1.6 Å", "Y₃Ge₄ ends, before relaxing and in one cell of its face, in YGe, YGe at 2.2 Å"], "other_endings": ["in the same DFT with Y₃Ge₄ ending in Ge, YGe at 1.5 Å, which ranks 0.09 J/m² behind: electron barrier 1.87 eV, hole barrier 0.65 eV, dipole +0.91 eV and work of separation 1.11 J/m², with a bare work function of 4.35 eV for Y₃Ge₄ and Ge–C nearest across (its joined cell's furthest atom, of Y, moved 1.12 Å)", "in the same DFT with Y₃Ge₄ ending in YGe, Ge at 1.5 Å, YGe at 3.0 Å, which ranks 0.09 J/m² behind: electron barrier 1.83 eV, hole barrier 0.70 eV, dipole +0.71 eV and work of separation 1.18 J/m², with a bare work function of 4.12 eV for Y₃Ge₄ and Ge–C nearest across (its joined cell's furthest atom, of Ge, moved 1.28 Å; less sure, for a rearranged joined cell)"], "bonding": "shortest distance across 2.55 Å (Ge–Al, the film's atom first); contacts within 1.17 times their covalent radii and 0.7 Å of both atoms' shortest: Ge–Al 4.6 per nm² at 2.55–2.69 Å, Y–C 4.6 per nm² at 2.60–3.10 Å, Ge–Mg 1.2 per nm² at 2.80 Å, Y–Al 4.6 per nm² at 2.84–3.10 Å, Y–Mg 2.3 per nm² at 3.06–3.27 Å", "structure": {"cell_A": [[-5.049, 6.456, 0.0], [-8.416, -6.456, 0.0], [0.0, 0.0, 44.8]], "symbols": "Al C Mg C Al Al C Mg C Al Al C Mg C Al Al C Mg C Al Al C Mg C Al Al C Mg C Al Al C Mg C Al Al C Mg C Al Al C Mg C Al Al C Mg C Al Al C Mg C Al Al C Mg C Al Al C Mg C Al Al C Mg C Al Al C Mg C Al Al C Mg C Al Al C Mg C Al Al C Mg C Al Al C Mg C Al Al C Mg C Al Al C Mg C Al Al C Mg C Al Al C Mg C Al Al C Mg C Al Al C Mg C Al Al C Mg C Al Al C Mg C Al Al C Mg C Al Ge Y Ge Y Ge Ge Y Ge Y Ge Y Ge Ge Y Ge Y Ge Y Ge Ge Y Ge Y Ge Y Ge Ge Y Ge Y Ge Y Ge Ge Y Ge Y Ge Y Ge Ge Y Ge Y Ge Y Ge Ge Y Ge Y Ge Y Ge Ge Y", "substrate_atoms": 140, "positions_from_the_learned_potential_A": [[-10.1, 2.27, 6.57], [-8.42, 3.17, 7.01], [-5.05, -1.33, 7.15], [-10.1, 0.4, 7.39], [-8.42, 1.17, 8.1], [-8.42, 3.65, 8.97], [-5.05, -1.95, 9.65], [-3.37, -0.13, 9.86], [-8.42, 1.69, 10.03], [-10.1, 2.56, 10.65], [-5.05, -1.49, 11.61], [-3.37, -0.63, 12.27], [-8.42, 1.19, 12.43], [-5.05, -3.44, 12.6], [-8.42, 3.87, 13.26], [-3.37, -0.17, 14.21], [-8.42, 0.68, 14.87], [-10.1, 2.51, 15.03], [-3.37, -2.12, 15.2], [-5.05, -1.27, 15.86], [-8.42, 1.14, 16.81], [-10.1, 2.0, 17.47], [-8.42, 3.82, 17.64], [-5.05, -0.81, 17.8], [-10.11, 0.05, 18.47], [-10.1, 2.47, 19.44], [-8.38, 3.32, 20.07], [-5.04, -1.31, 20.29], [-10.12, 0.55, 20.4], [-8.38, 1.34, 21.03], [-8.38, 3.74, 22.06], [-5.05, -1.85, 22.6], [-10.06, -0.03, 22.59], [-8.49, 1.74, 22.94], [-4.98, -3.68, 23.68], [-6.74, 2.27, 6.57], [-5.05, 3.17, 7.01], [-6.73, 5.13, 7.15], [-6.73, 0.4, 7.39], [-5.05, 1.17, 8.1], [-5.05, 3.65, 8.97], [-6.73, 4.5, 9.65], [-5.05, 6.33, 9.86], [-5.05, 1.69, 10.03], [-6.73, 2.56, 10.65], [-6.73, 4.97, 11.61], [-5.05, 5.82, 12.27], [-5.05, 1.19, 12.43], [-6.73, 3.02, 12.6], [-5.05, 3.87, 13.26], [-5.05, 6.28, 14.21], [-5.05, 0.68, 14.87], [-6.73, 2.51, 15.03], [-5.05, 4.33, 15.2], [-1.68, -1.27, 15.86], [-5.05, 1.14, 16.81], [-6.73, 2.0, 17.47], [-5.05, 3.82, 17.64], [-1.68, -0.81, 17.8], [-6.72, 0.04, 18.45], [-6.7, 2.43, 19.43], [-5.06, 3.32, 20.15], [-6.73, 5.1, 20.13], [-6.7, 0.5, 20.4], [-5.03, 1.34, 21.16], [-5.07, 3.84, 22.13], [-6.74, 4.46, 23.05], [-6.75, -0.28, 23.1], [-4.91, 1.75, 23.16], [-6.75, 2.41, 23.62], [-3.37, 2.27, 6.57], [-10.1, -3.28, 7.01], [-11.78, -1.33, 7.15], [-3.37, 0.4, 7.39], [-1.69, 1.17, 8.1], [-10.1, -2.8, 8.97], [-11.78, -1.95, 9.65], [-10.1, -0.13, 9.86], [-1.68, 1.69, 10.03], [-3.37, 2.56, 10.65], [-11.78, -1.49, 11.61], [-10.1, -0.63, 12.27], [-1.68, 1.19, 12.43], [-3.37, 3.02, 12.6], [-10.1, -2.59, 13.26], [-10.1, -0.17, 14.21], [-1.68, 0.68, 14.87], [-3.37, 2.51, 15.03], [-10.1, -2.12, 15.2], [-11.78, -1.27, 15.86], [-1.68, 1.14, 16.81], [-3.37, 2.0, 17.47], [-10.1, -2.63, 17.64], [-11.78, -0.81, 17.8], [-3.38, 0.05, 18.46], [-3.37, 2.46, 19.44], [-10.09, -3.12, 19.99], [-11.85, -1.29, 20.24], [-3.36, 0.48, 20.4], [-1.66, 1.29, 21.04], [-10.14, -2.66, 21.9], [-11.75, -1.77, 22.65], [-3.32, -0.12, 22.81], [-1.75, 1.84, 22.88], [-3.26, 2.88, 23.67], [-8.42, -4.19, 6.57], [-6.73, -3.28, 7.01], [-8.41, -1.33, 7.15], [-8.42, -6.05, 7.39], [-11.78, 1.17, 8.1], [-6.73, -2.8, 8.97], [-8.42, -1.95, 9.65], [-6.73, -0.13, 9.86], [-6.73, -4.77, 10.03], [-8.42, -3.9, 10.65], [-8.42, -1.49, 11.61], [-6.73, -0.63, 12.27], [-11.78, 1.19, 12.43], [-8.42, -3.44, 12.6], [-6.73, -2.59, 13.26], [-6.73, -0.17, 14.21], [-11.78, 0.68, 14.87], [-8.42, -3.95, 15.03], [-6.73, -2.12, 15.2], [-8.42, -1.27, 15.86], [-11.78, 1.14, 16.81], [-8.42, -4.46, 17.47], [-6.73, -2.63, 17.64], [-8.42, -0.81, 17.8], [-8.41, -6.4, 18.43], [-8.42, -4.0, 19.4], [-6.76, -3.14, 20.09], [-8.38, -1.34, 20.2], [-8.4, -5.96, 20.37], [-6.79, -5.06, 21.12], [-6.76, -2.67, 22.06], [-8.49, -1.78, 22.73], [-13.22, -0.06, 23.25], [-6.79, -4.5, 23.15], [-8.61, -3.67, 23.57], [-2.03, 0.02, 38.23], [-9.86, -3.41, 37.13], [-9.3, -0.4, 36.9], [-7.44, -1.55, 34.87], [-10.64, -1.42, 34.97], [-9.31, -0.4, 32.93], [-9.82, -3.39, 32.75], [-1.56, 0.39, 31.37], [-9.67, -0.72, 30.01], [-10.2, -3.68, 29.84], [-3.61, 3.88, 27.84], [-8.88, -2.67, 27.78], [-10.07, -3.89, 25.78], [-9.67, -0.96, 25.5], [-7.5, -1.59, 38.23], [-6.91, 1.43, 37.13], [-6.35, 4.44, 36.9], [-4.5, 3.29, 34.87], [-7.69, 3.42, 34.97], [-6.37, 4.44, 32.93], [-6.88, 1.45, 32.75], [-7.03, -1.23, 31.37], [-6.77, 4.15, 30.01], [-7.28, 1.18, 29.8], [-9.14, 2.39, 27.8], [-5.99, 2.24, 27.79], [-7.37, 1.34, 25.85], [-6.81, 4.45, 25.65], [-4.56, 3.25, 38.23], [-12.38, -0.18, 37.13], [-6.78, -3.63, 36.9], [-9.97, 1.68, 34.87], [-8.11, -4.65, 34.97], [-6.79, -3.63, 32.93], [-12.35, -0.16, 32.75], [-4.08, 3.62, 31.37], [-7.16, -3.93, 29.98], [-12.71, -0.49, 29.86], [-1.11, 0.67, 27.91], [-11.33, 0.44, 27.83], [-12.65, -0.55, 25.95], [-7.06, -4.11, 25.89], [-10.03, 1.63, 38.23], [-4.39, -1.79, 37.13], [-3.83, 1.22, 36.9], [-1.97, 0.07, 34.87], [-5.17, 0.2, 34.97], [-3.84, 1.21, 32.93], [-4.35, -1.77, 32.75], [-9.55, 2.0, 31.37], [-4.25, 0.92, 30.0], [-4.77, -2.04, 29.83], [-6.6, -0.87, 27.77], [-3.5, -1.04, 27.82], [-4.8, -1.92, 25.62], [-4.47, 0.97, 25.65]], "relaxed_positions_A": [[-10.1, 2.27, 6.57], [-8.42, 3.17, 7.01], [-5.05, -1.33, 7.15], [-10.1, 0.4, 7.39], [-8.42, 1.17, 8.1], [-8.42, 3.65, 8.97], [-5.05, -1.95, 9.65], [-3.37, -0.13, 9.86], [-8.42, 1.69, 10.03], [-10.1, 2.56, 10.65], [-5.05, -1.49, 11.61], [-3.37, -0.63, 12.27], [-8.42, 1.19, 12.43], [-5.05, -3.44, 12.6], [-8.42, 3.87, 13.26], [-3.37, -0.17, 14.21], [-8.42, 0.68, 14.87], [-10.1, 2.51, 15.03], [-3.37, -2.12, 15.2], [-5.05, -1.27, 15.86], [-8.42, 1.14, 16.81], [-10.1, 2.0, 17.47], [-8.42, 3.82, 17.64], [-5.05, -0.81, 17.8], [-10.11, 0.05, 18.47], [-10.11, 2.47, 19.44], [-8.37, 3.32, 20.07], [-5.04, -1.31, 20.31], [-10.12, 0.55, 20.4], [-8.38, 1.35, 21.03], [-8.38, 3.75, 22.06], [-5.05, -1.86, 22.59], [-10.03, -0.05, 22.57], [-8.48, 1.75, 22.94], [-4.98, -3.68, 23.66], [-6.74, 2.27, 6.57], [-5.05, 3.17, 7.01], [-6.73, 5.13, 7.15], [-6.73, 0.4, 7.39], [-5.05, 1.17, 8.1], [-5.05, 3.65, 8.97], [-6.73, 4.5, 9.65], [-5.05, 6.33, 9.86], [-5.05, 1.69, 10.03], [-6.73, 2.56, 10.65], [-6.73, 4.97, 11.61], [-5.05, 5.82, 12.27], [-5.05, 1.19, 12.43], [-6.73, 3.02, 12.6], [-5.05, 3.87, 13.26], [-5.05, 6.28, 14.21], [-5.05, 0.68, 14.87], [-6.73, 2.51, 15.03], [-5.05, 4.33, 15.2], [-1.68, -1.27, 15.86], [-5.05, 1.14, 16.81], [-6.73, 2.0, 17.47], [-5.05, 3.82, 17.64], [-1.68, -0.81, 17.8], [-6.72, 0.04, 18.46], [-6.7, 2.44, 19.43], [-5.05, 3.32, 20.18], [-6.72, 5.1, 20.13], [-6.69, 0.51, 20.41], [-5.02, 1.36, 21.17], [-5.08, 3.85, 22.16], [-6.75, 4.47, 23.09], [-6.77, -0.26, 23.03], [-4.92, 1.77, 23.19], [-6.77, 2.43, 23.67], [-3.37, 2.27, 6.57], [-10.1, -3.28, 7.01], [-11.78, -1.33, 7.15], [-3.37, 0.4, 7.39], [-1.69, 1.17, 8.1], [-10.1, -2.8, 8.97], [-11.78, -1.95, 9.65], [-10.1, -0.13, 9.86], [-1.68, 1.69, 10.03], [-3.37, 2.56, 10.65], [-11.78, -1.49, 11.61], [-10.1, -0.63, 12.27], [-1.68, 1.19, 12.43], [-3.37, 3.02, 12.6], [-10.1, -2.59, 13.26], [-10.1, -0.17, 14.21], [-1.68, 0.68, 14.87], [-3.37, 2.51, 15.03], [-10.1, -2.12, 15.2], [-11.78, -1.27, 15.86], [-1.68, 1.14, 16.81], [-3.37, 2.0, 17.47], [-10.1, -2.63, 17.64], [-11.78, -0.81, 17.8], [-3.38, 0.05, 18.46], [-3.37, 2.46, 19.44], [-10.09, -3.12, 19.99], [-11.86, -1.3, 20.25], [-3.36, 0.49, 20.41], [-1.65, 1.28, 21.04], [-10.12, -2.67, 21.9], [-11.73, -1.78, 22.68], [-3.29, -0.12, 22.84], [-1.73, 1.83, 22.88], [-3.23, 2.84, 23.64], [-8.42, -4.19, 6.57], [-6.73, -3.28, 7.01], [-8.41, -1.33, 7.15], [-8.42, -6.05, 7.39], [-11.78, 1.17, 8.1], [-6.73, -2.8, 8.97], [-8.42, -1.95, 9.65], [-6.73, -0.13, 9.86], [-6.73, -4.77, 10.03], [-8.42, -3.9, 10.65], [-8.42, -1.49, 11.61], [-6.73, -0.63, 12.27], [-11.78, 1.19, 12.43], [-8.42, -3.44, 12.6], [-6.73, -2.59, 13.26], [-6.73, -0.17, 14.21], [-11.78, 0.68, 14.87], [-8.42, -3.95, 15.03], [-6.73, -2.12, 15.2], [-8.42, -1.27, 15.86], [-11.78, 1.14, 16.81], [-8.42, -4.46, 17.47], [-6.73, -2.63, 17.64], [-8.42, -0.81, 17.8], [-8.41, -6.4, 18.43], [-8.42, -4.01, 19.4], [-6.77, -3.16, 20.1], [-8.38, -1.35, 20.19], [-8.4, -5.97, 20.37], [-6.79, -5.07, 21.11], [-6.76, -2.67, 22.06], [-8.49, -1.8, 22.74], [-13.18, -0.07, 23.29], [-6.79, -4.51, 23.17], [-8.61, -3.68, 23.59], [-2.01, 0.06, 38.29], [-9.83, -3.36, 37.19], [-9.28, -0.35, 36.96], [-7.42, -1.5, 34.94], [-10.61, -1.37, 35.04], [-9.29, -0.36, 32.99], [-9.8, -3.34, 32.81], [-1.53, 0.43, 31.44], [-9.7, -0.72, 30.1], [-10.2, -3.68, 29.9], [-3.65, 3.89, 27.95], [-8.91, -2.67, 27.8], [-10.09, -3.95, 25.81], [-9.78, -1.04, 25.46], [-7.48, -1.55, 38.29], [-6.89, 1.48, 37.19], [-6.33, 4.49, 36.96], [-4.47, 3.34, 34.94], [-7.67, 3.47, 35.04], [-6.35, 4.48, 32.99], [-6.85, 1.5, 32.81], [-7.0, -1.18, 31.44], [-6.8, 4.16, 30.08], [-7.29, 1.19, 29.87], [-9.17, 2.38, 27.91], [-6.02, 2.28, 27.85], [-7.4, 1.37, 25.91], [-6.83, 4.49, 25.69], [-4.53, 3.29, 38.29], [-12.36, -0.13, 37.19], [-6.75, -3.58, 36.96], [-9.94, 1.73, 34.94], [-8.09, -4.6, 35.04], [-6.77, -3.59, 32.99], [-12.32, -0.11, 32.81], [-4.06, 3.66, 31.44], [-7.19, -3.92, 30.07], [-12.72, -0.46, 29.93], [-1.12, 0.66, 27.99], [-11.35, 0.45, 27.89], [-12.65, -0.56, 26.0], [-7.05, -4.09, 25.93], [-10.0, 1.68, 38.29], [-4.36, -1.75, 37.19], [-3.81, 1.26, 36.96], [-1.95, 0.11, 34.94], [-5.14, 0.24, 35.04], [-3.82, 1.25, 32.99], [-4.33, -1.73, 32.81], [-9.53, 2.05, 31.44], [-4.27, 0.93, 30.08], [-4.79, -2.02, 29.89], [-6.64, -0.85, 27.84], [-3.53, -1.0, 27.87], [-4.79, -1.9, 25.68], [-4.53, 0.98, 25.67]], "largest_force_eV_per_A": 0.048}, "run_times": ["structure search with the learned potential PET-MAD and D3 (196 atoms): 530 s on 16 vCPUs (AMD EPYC).", "r²SCAN+rVV10 potentials and edges of a bulk crystal in our DFT code (5 atoms): 4 s on 16 vCPUs (AMD EPYC).", "HSE06 band edges of a bulk crystal in our DFT code (5 atoms): 6 s on 16 vCPUs (AMD EPYC).", "r²SCAN+rVV10 relaxation of a slab in our DFT code, 7 runs (56 to 196 atoms): 24 to 325 s each on 16 vCPUs (AMD EPYC).", "r²SCAN+rVV10 single point of a slab in our DFT code, 7 runs (56 to 196 atoms): 52 to 433 s each on 16 vCPUs (AMD EPYC, Intel Xeon)."]}